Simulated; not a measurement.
{"material": "I4/m Ga₂Te₅(101) on F-43m GaP(110)", "family": "junctions of semiconductors and insulators", "design": {"substrate": "GaP", "film": "Ga2Te5", "fit": 1}, "method": "One abrupt interface between two stoichiometric slabs in vacuum, at 0 K, with the film strained to the substrate. Indices are on the axes of each space group's standard setting. Each crystal was relaxed beforehand in r²SCAN+rVV10 in VASP. The learned potential PET-MAD ranked its faces and endings, and with D3 chose the arrangement, and but for magnetic metals and some other magnets set the film's thinning and inner displacements and each slab's far face, which DFT holds as they are. r²SCAN+rVV10 in our DFT code (PAW, 480 eV, dipole correction) relaxed up to 6 Å on each side of the interface, and the same atoms of each slab alone, for up to three pairs of endings. The values are those of the pair with the highest work of separation less the cost of its two cuts, which is the potential's less what the bare slabs gain in DFT. Band edges are those of the unstrained bulk crystals in HSE06, plus any spin–orbit shift from r²SCAN in VASP, lined up by the atoms' potentials in each slab's middle, and followed to the interface along any field there.", "check_against_measurements": {"summary": "The valence offsets were compared with published measurements on 103 pairs, whatever face was measured, and the conduction offsets on 40, many of them derived from measured gaps. They were 0.91 and 0.93 eV off (root mean square). Half of the valence offsets were within 0.38 eV, but 19 missed by over 1 eV, and the worst by 3.9 eV. Sorted afterwards, those with a face that is said to be made neutral by a partly filled plane, or with a warning of a field, did no better than predicting no change, and those with a gap of over 6 eV were about 1.2 eV off. The work and the dipole are unchecked. About a fifth of the library was added after this comparison: most of its magnets, ordered alloys and semimetals, every crystal of over 24 atoms, and those with Pr, Nd or a noble gas.", "properties": {"valence offset": {"bar": "missed, with a mean error in a change of 0.92 eV, against a bar of 0.35 and 1.76 for predicting no change", "least_change_taken_as_resolved": "0.95 eV"}, "conduction offset": {"bar": "missed, with a mean error in a change of 0.70 eV, against a bar of 0.35 and 1.42 for predicting no change", "least_change_taken_as_resolved": "0.95 eV"}}}, "known_limit": "Our DFT code often warns that a k-mesh, which is shifted off Γ, lacks the crystal's symmetry. For 107 bulk crystals with that warning, the HSE06 gaps were within 0.1 eV of VASP's. Its effect on the slabs is untested.", "warnings": ["Nothing tests how far the two crystals would react in time, or whether this interface could be grown. Other faces, endings or oxygen contents can give very different values."], "substrate": {"formula": "GaP", "space_group": "F-43m", "lattice_lengths_A": [5.434, 5.434, 5.434], "face": "(110)", "cells_in_the_ending": 1, "outer_planes_before_relaxing": "GaP, GaP at 1.9 Å", "on_the_relaxed_bare_face": "each element's outermost atom lies at a depth of 0.0 Å for P and 0.6 Å for Ga", "hse06_gap_eV": 2.21, "r2scan_rvv10_gap_without_spin_orbit_coupling_eV": 1.79, "spin_orbit_coupling_included": true, "bare_ionisation_energy_eV": 5.75, "bare_electron_affinity_eV": 3.53}, "film": {"formula": "Ga2Te5", "space_group": "I4/m", "lattice_lengths_A": [8.016, 8.016, 6.861], "face": "(101)", "cells_in_the_ending": 1, "outer_planes_before_relaxing": "Te, Ga at 0.4 Å, Te at 0.8 Å, Te at 1.7 Å", "on_the_relaxed_bare_face": "each element's outermost atom lies at a depth of 0.0 Å for Te and 1.4 Å for Ga", "note": "The lattice lengths are the unstrained crystal's, and the bare levels the strained film's.", "hse06_gap_eV": 1.5, "r2scan_rvv10_gap_without_spin_orbit_coupling_eV": 1.18, "spin_orbit_coupling_included": true, "bare_ionisation_energy_eV": 5.42, "bare_electron_affinity_eV": 3.92}, "fit": "1 cell of Ga₂Te₅(101) on 2 of GaP(110), with [11-1] along [1-1-2], in 41.8 Å² and 75 atoms; the film is strained by +3.0% and −4.1% in the plane and +0.1% along its normal", "values": {"valence_offset_eV": 0.18, "conduction_offset_eV": -0.54, "work_of_separation_J_per_m2": 0.89, "shortest_distance_across_A": 2.38, "interface_dipole_eV": -0.15, "alignment": "straddling (type I), with the lower conduction edge in Ga₂Te₅ and the higher valence edge in Ga₂Te₅"}, "standard_errors": {}, "definitions": {"valence_offset_eV": "The film's valence edge less the substrate's.", "conduction_offset_eV": "The film's conduction edge less the substrate's.", "work_of_separation_J_per_m2": "The energy to part the interface into two relaxed slabs, with the film still strained.", "shortest_distance_across_A": "The shortest distance between an atom of the substrate and one of the film.", "interface_dipole_eV": "How far joining raises the film's levels against the substrate's, from where a common vacuum level puts them."}, "search": ["the learned potential PET-MAD, with D3's dispersion, relaxed 32 placings, and has a work of separation of 0.90 J/m² for this one", "GaP ends, before relaxing and in one cell of its face, in GaP, GaP at 1.9 Å", "Ga₂Te₅ ends, before relaxing and in one cell of its face, in Te, Ga at 0.4 Å, Te at 0.8 Å, Te at 1.7 Å"], "other_endings": [], "bonding": "shortest distance across 2.38 Å (Ga–P, the film's atom first); contacts within 1.17 times their covalent radii and 0.7 Å of both atoms' shortest: Ga–P 2.4 per nm² at 2.38 Å, Te–Ga 4.8 per nm² at 2.66–2.99 Å", "structure": {"cell_A": [[3.843, 5.434, 0.0], [-3.843, 5.434, 0.0], [0.0, 0.0, 57.6]], "symbols": "Ga P Ga P Ga P Ga P Ga P Ga P Ga P Ga P Ga P Ga P Ga P Ga P Ga P Ga P Ga P Ga P Ga P Ga P Ga P Ga P Te Ga Te Te Te Ga Te Te Ga Te Te Te Ga Te Te Ga Te Te Te Ga Te Te Ga Te Te Te Ga Te Te Ga Te Te Te Ga Te", "substrate_atoms": 40, "positions_from_the_learned_potential_A": [[-1.93, 7.77, 7.43], [-0.01, 1.2, 6.83], [-0.0, 0.0, 8.88], [1.92, 4.08, 8.97], [-1.92, 8.14, 10.9], [-0.0, 1.34, 10.86], [0.0, 0.0, 12.79], [1.92, 4.08, 12.79], [1.92, 2.72, 14.72], [-0.0, 1.36, 14.72], [0.0, 0.0, 16.64], [1.92, 4.08, 16.64], [1.92, 2.72, 18.56], [-0.0, 1.36, 18.56], [-3.84, 5.43, 20.46], [1.92, 4.07, 20.5], [-1.93, 8.1, 22.41], [-0.02, 1.36, 22.36], [-3.74, 5.39, 24.22], [1.95, 4.08, 24.33], [1.92, 7.77, 7.43], [-0.01, 6.64, 6.83], [-0.0, 5.44, 8.88], [-1.92, 4.08, 8.97], [1.92, 8.14, 10.9], [-0.0, 6.77, 10.86], [0.0, 5.43, 12.79], [-1.92, 4.08, 12.79], [-1.92, 2.72, 14.72], [-0.0, 6.79, 14.72], [0.0, 5.43, 16.64], [-1.92, 4.08, 16.64], [-1.92, 2.72, 18.56], [-0.0, 6.79, 18.56], [-0.0, 5.42, 20.46], [-1.92, 4.07, 20.47], [-1.92, 2.77, 22.43], [0.01, 6.82, 22.37], [-0.07, 5.22, 24.05], [-1.93, 3.92, 24.45], [2.45, 4.89, 50.77], [1.79, 2.91, 49.32], [-1.48, 5.85, 49.86], [1.25, 6.74, 49.01], [-0.18, 2.58, 47.67], [-2.71, 5.72, 47.52], [-0.3, 9.0, 47.12], [-1.28, 5.56, 45.28], [1.11, 8.8, 44.88], [2.37, 6.49, 44.58], [1.11, 2.21, 43.58], [-0.15, 8.8, 42.56], [1.1, 6.48, 42.27], [-0.35, 4.3, 41.86], [2.56, 6.39, 40.06], [1.11, 4.2, 39.66], [-1.47, 7.33, 39.36], [1.11, 8.49, 38.36], [-0.15, 4.2, 37.34], [1.1, 1.89, 37.05], [3.49, 5.14, 36.64], [-1.28, 7.23, 34.84], [-2.73, 5.04, 34.44], [-1.47, 2.73, 34.14], [1.11, 3.89, 33.14], [-0.15, 10.48, 32.12], [1.1, 8.16, 31.83], [-0.35, 5.98, 31.42], [-1.21, 2.63, 29.7], [1.22, 5.89, 29.27], [2.42, 3.55, 28.89], [-2.71, 4.78, 28.03], [-0.14, 5.88, 26.95], [1.23, 3.53, 26.52], [-0.32, 1.39, 26.42]], "relaxed_positions_A": [[-1.93, 7.77, 7.43], [-0.01, 1.2, 6.83], [-0.0, 0.0, 8.88], [1.92, 4.08, 8.97], [-1.92, 8.14, 10.9], [-0.0, 1.34, 10.86], [0.0, 0.0, 12.79], [1.92, 4.08, 12.79], [1.92, 2.72, 14.72], [0.0, 1.36, 14.72], [0.0, 0.0, 16.64], [1.92, 4.08, 16.64], [1.92, 2.72, 18.56], [0.0, 1.36, 18.56], [-3.84, 5.43, 20.47], [1.92, 4.07, 20.5], [-1.93, 8.11, 22.43], [-0.02, 1.36, 22.37], [-3.72, 5.38, 24.23], [1.96, 4.07, 24.35], [1.92, 7.77, 7.43], [-0.01, 6.64, 6.83], [-0.0, 5.44, 8.88], [-1.92, 4.08, 8.97], [1.92, 8.14, 10.9], [-0.0, 6.77, 10.86], [0.0, 5.43, 12.79], [-1.92, 4.08, 12.79], [-1.92, 2.72, 14.72], [0.0, 6.79, 14.72], [0.0, 5.43, 16.64], [-1.92, 4.08, 16.64], [-1.92, 2.72, 18.56], [0.0, 6.79, 18.56], [0.0, 5.43, 20.47], [-1.92, 4.07, 20.47], [-1.91, 2.78, 22.44], [0.02, 6.82, 22.38], [-0.07, 5.22, 24.04], [-1.92, 3.92, 24.47], [2.43, 4.87, 50.8], [1.78, 2.89, 49.35], [-1.49, 5.83, 49.89], [1.23, 6.72, 49.04], [-0.2, 2.56, 47.69], [-2.73, 5.7, 47.55], [-0.32, 8.99, 47.14], [-1.3, 5.54, 45.31], [1.09, 8.78, 44.91], [2.35, 6.47, 44.61], [1.1, 2.19, 43.61], [-0.17, 8.78, 42.59], [1.09, 6.46, 42.3], [-0.37, 4.28, 41.89], [2.55, 6.38, 40.09], [1.09, 4.18, 39.69], [-1.49, 7.31, 39.39], [1.1, 8.47, 38.39], [-0.17, 4.18, 37.37], [1.09, 1.87, 37.08], [3.48, 5.12, 36.67], [-1.3, 7.21, 34.87], [-2.75, 5.02, 34.47], [-1.49, 2.71, 34.17], [1.1, 3.87, 33.16], [-0.17, 10.46, 32.15], [1.09, 8.14, 31.85], [-0.37, 5.96, 31.45], [-1.21, 2.61, 29.74], [1.19, 5.89, 29.29], [2.4, 3.56, 28.9], [-2.72, 4.77, 28.04], [-0.15, 5.86, 26.96], [1.21, 3.51, 26.53], [-0.32, 1.37, 26.43]], "largest_force_eV_per_A": 0.016}, "run_times": ["structure search with the learned potential PET-MAD and D3 (75 atoms): 125 s on 16 vCPUs (AMD EPYC).", "r²SCAN+rVV10 potentials and edges of a bulk crystal in our DFT code, 2 runs (2 to 7 atoms): 3 to 7 s each on 16 vCPUs (AMD EPYC, Intel Xeon).", "HSE06 band edges of a bulk crystal in our DFT code, 2 runs (2 to 7 atoms): 8 s each on 16 vCPUs (AMD EPYC, Intel Xeon).", "r²SCAN+rVV10 relaxation of a slab in our DFT code, 3 runs (35 to 75 atoms): 34 to 290 s each on 16 vCPUs (Intel Xeon).", "r²SCAN+rVV10 single point of a slab in our DFT code, 3 runs (35 to 75 atoms): 29 to 92 s each on 16 vCPUs (Intel Xeon)."]}